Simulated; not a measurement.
{"formula": "SnSbF5", "space_group": "Pbcm", "property": "orbital make-up of the electronic states", "method": {"name": "r²SCAN+rVV10, with Löwdin's projections of the states", "program": "our DFT code", "known_error": "In our tests on 61 crystals, our DFT code and VASP agreed within 0.05 eV on a centre and 1 point on a share nine times in ten, but another choice of orbitals often changes a share by 10 to 60% of itself, and typically moves a centre by 0.1 eV, or by 0.3 for an early metal's d and 0.7 for a metal's p."}, "notes": ["Our DFT code projects the states on free atoms' orbitals, made orthogonal by Löwdin's method, and our own script averages over energy, so counts and shares are approximate.", "A shell's centre is the mean energy of the middle 80% of its filled states, over all its element's atoms, and its marks are the means around their 10% and 90% points. Its count includes its share of the bonds, so a formally empty shell has one too.", "What a shell has below the lowest energy that is counted, as in the 2s bands of N, O and F, is left out, so its count can be short.", "Energies are from the valence-band top, and states are counted down to −12 eV, or −17 for Sn 5s and Sb 5s. A shell may have gaps between its marks, so its centre is a mean and needn't be a level. Weight in a distant band can pull a mark far out, and the centre too.", "The shares of the highest filled and the lowest empty state are means over any states that are degenerate with them. Those within 0.3 eV can differ, since a flatter band nearby can outweigh that state.", "The rest of the states lies in shells that aren't named, such as most elements' outer s, or in no orbital, as between the atoms.", "These states are calculated without spin–orbit coupling, which would split Sb 5p and Sn 5p.", "The remaining notes are on the crystal's structure and ground state.", "The gap of a halide in r²SCAN+rVV10 is typically 25 to 35% too narrow, by our tests."], "caution": "The crystal's structure or ground state is in some doubt; see the notes after the results.", "values": {"filled_shells": {"Sn 5s": {"electrons_per_atom": 1.8, "centre_eV": -2.58, "lower_mark_eV": -7.2, "upper_mark_eV": -0.1}, "Sn 5p": {"electrons_per_atom": 0.8, "centre_eV": -3.5, "lower_mark_eV": -5.9, "upper_mark_eV": -0.2}, "Sb 5s": {"electrons_per_atom": 1.7, "centre_eV": -5.55, "lower_mark_eV": -9.0, "upper_mark_eV": -0.7}, "Sb 5p": {"electrons_per_atom": 1.2, "centre_eV": -4.18, "lower_mark_eV": -6.3, "upper_mark_eV": -0.6}, "F 2p": {"electrons_per_atom": 5.6, "centre_eV": -3.92, "lower_mark_eV": -6.2, "upper_mark_eV": -2.4}}, "shares_within_0.3_eV_of_the_valence_band_top_percent": {"Sn 5s": 44, "F 2p": 33, "Sn 5p": 10, "Sb 5s": 6, "Sb 5p": 6, "the rest": 1}, "shares_within_0.3_eV_of_the_conduction_band_bottom_percent": {"Sn 5p": 39, "Sb 5p": 38, "F 2p": 10, "Sn 5s": 1, "the rest": 12}, "shares_of_the_highest_filled_state_percent": {"F 2p": 32, "Sn 5s": 29, "Sb 5s": 16, "Sb 5p": 14, "Sn 5p": 8, "the rest": 1}, "shares_of_the_lowest_empty_state_percent": {"Sn 5p": 40, "Sb 5p": 36, "F 2p": 12, "the rest": 13}}, "structure": {"cell": {"a": 4.642, "b": 8.894, "c": 10.752}, "sites": [["Sn", "4c", 0.0116, 0.25, 0], ["Sb", "4d", 0.4537, 0.5211, 0.25], ["F", "4d", 0.1915, 0.693, 0.25], ["F", "8e", 0.1524, 0.0411, 0.615], ["F", "8e", 0.3649, 0.1672, 0.1094]], "relaxed_in": "r²SCAN+rVV10", "starting_structure": "a guess, made by putting other elements into another crystal's structure, and relaxing or resizing it with learned potentials"}, "ground_state": {"method": "r²SCAN+rVV10", "program": "our DFT code", "energy_above_hull_meV_per_atom": 0, "magnetic_order": "none"}, "notes_on_the_results": {"notes": ["The remaining notes are on the crystal's structure and ground state.", "Learned potentials relaxed some other structures of this formula and put them higher, and DFT didn't calculate them, so one may still be lower."]}, "run_times": {"this_property": ["Our DFT code, r²SCAN+rVV10 single point with density of states (28 atoms, 54 k-points, 504-point k-mesh for the density of states): 57 s on 16 vCPUs (AMD EPYC)."]}}